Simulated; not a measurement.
{"series": "Adsorption of the secondary amines on amorphous Al₂O₃ with 7.2 OH per nm²", "what_changes": "the alkyl groups", "about": "These values are gathered from the members' own records, and the series may have further members that aren't given here. A pair of members is compared in the methods that have both. The methods disagree on it if two put it in opposite orders, each by more than any stated margin, and it's otherwise too close to tell if one is within that margin. Signs are counted likewise. A percentage is null where the mean size is within the margin. Agreement between methods doesn't show that they're right.", "quantities": [{"quantity": "adsorption energy, in eV", "methods_and_checks": ["Plane-wave PAW DFT, with one adsorbate in a periodic slab's cell. A learned potential proposed the poses, r²SCAN+rVV10 relaxed the best, and the other functionals took its lowest structure, which they relaxed again on metals and left as it was elsewhere, so another form may be lower in them. Each value is for the lowest structure found in which the adsorbate stays whole, counted from the clean slab and the free adsorbate, and is negative for binding. A member that reacted in every start, or in effect in its lowest structure, is missing. Reactions weren't searched for and no barrier was calculated, so a member with no remark on a lower product may be only metastable too. Members can also differ in their cell, as each one's coverage shows, and unlike surfaces in their slab's thickness and in how fully they're ended."], "members": [{"member": "HNMe2", "note": "0.9 per nm²; N bonded to the surface's Al at 2.06 Å; counted from a metastable form of the clean slab; its class is unchecked against measurements", "r²SCAN+rVV10": -1.51, "rev-vdW-DF2": -1.38, "RPBE-D3": -1.4, "HSE06-D3": -1.45, "ωB97M-V": -1.55}, {"member": "HNEtMe", "note": "0.9 per nm²; N bonded to the surface's Al at 2.04 Å; counted from a metastable form of the clean slab; its class is unchecked against measurements", "r²SCAN+rVV10": -1.5, "rev-vdW-DF2": -1.38, "RPBE-D3": -1.41, "HSE06-D3": -1.45, "ωB97M-V": -1.55}, {"member": "HNEt2", "note": "0.9 per nm²; N bonded to the surface's Al at 2.08 Å; counted from a metastable form of the clean slab; its class is unchecked against measurements", "r²SCAN+rVV10": -1.46, "rev-vdW-DF2": -1.33, "RPBE-D3": -1.39, "HSE06-D3": -1.41, "ωB97M-V": -1.54}], "agreement": {"margin": 0.05, "all methods": {"on_each_member's_sign": {"agree": 3, "disagree": 0}, "on_each_pair's_order": {"agree": 0, "disagree": 0, "too_close_to_tell": 3}}, "rev-vdW-DF2 against r²SCAN+rVV10": {"on_each_member's_sign": {"agree": 3, "disagree": 0}, "on_each_pair's_order": {"agree": 0, "disagree": 0, "too_close_to_tell": 3}, "mean_difference": 0.127, "mean_absolute_difference_as_percent_of_the_mean_size": 8.5, "mean_absolute_difference_in_changes_between_members_as_percent_of_their_mean_size": null}, "RPBE-D3 against r²SCAN+rVV10": {"on_each_member's_sign": {"agree": 3, "disagree": 0}, "on_each_pair's_order": {"agree": 0, "disagree": 0, "too_close_to_tell": 3}, "mean_difference": 0.09, "mean_absolute_difference_as_percent_of_the_mean_size": 6.0, "mean_absolute_difference_in_changes_between_members_as_percent_of_their_mean_size": null}, "HSE06-D3 against r²SCAN+rVV10": {"on_each_member's_sign": {"agree": 3, "disagree": 0}, "on_each_pair's_order": {"agree": 0, "disagree": 0, "too_close_to_tell": 3}, "mean_difference": 0.0533, "mean_absolute_difference_as_percent_of_the_mean_size": 3.6, "mean_absolute_difference_in_changes_between_members_as_percent_of_their_mean_size": null}, "ωB97M-V against r²SCAN+rVV10": {"on_each_member's_sign": {"agree": 3, "disagree": 0}, "on_each_pair's_order": {"agree": 0, "disagree": 0, "too_close_to_tell": 3}, "mean_difference": -0.0567, "mean_absolute_difference_as_percent_of_the_mean_size": 3.8, "mean_absolute_difference_in_changes_between_members_as_percent_of_their_mean_size": null}}}]}